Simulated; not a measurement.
{"formula": "V2Pd", "space_group": "P4/nmm", "property": "magnetic ground state among collinear orders", "method": {"name": "r²SCAN", "program": "dft", "known_error": "On metals of V to Ni other than oxides and halides in our tests, it told rightly whether a magnet has a net moment or is an antiferromagnet in 82 of 96, made strong magnets' net moments 14% too large on average, and gave moments to 13 of 22 that have no magnetic order. Its competing phases and elements may have used any of our builds. Put on one zero, their energies agreed within 0.13 meV per atom in nine of ten, but about one magnetic run in fifty ended in another state."}, "notes": ["The moments are spins alone, and a site's is that within a sphere whose radius is about 0.4 of its atom's shortest bond.", "A label such as V1 counts that element's sites, in the structure's order.", "Plain r²SCAN's moments in the antiferromagnetic metals that we tested were about right where the measured ones are large, but 1 to 2 μB too high where those are about 2 μB or less. Plain r²SCAN also gives moments, small or large, to many metals that have no magnetic order."], "caution": "Some of these results are doubtful; see the notes after them.", "structure": {"origin_choice": 2, "cell": {"a": 2.982, "c": 9.387}, "sites": [["V", "2c", 0.25, 0.25, 0.0769], ["V", "2c", 0.25, 0.25, 0.7641], ["Pd", "2c", 0.25, 0.25, 0.397]], "relaxed_in": "r²SCAN", "starting_structure": "a guess, made by putting other elements into another crystal's structure, and relaxing or resizing it with learned potentials"}, "values": {"magnetic_order": "antiferromagnetic", "kind_of_order_is_decided_in_this_method": true, "net_moment_μB_per_formula_unit": 0.0, "site_moments_μB": {"V1": [0.16, -0.16], "V2": [1.0, -1.0]}, "list_of_orders": [{"order": "the ground state's order (spins opposed in all of the V2–V2 pairs at 2.97 Å)", "energy_meV_per_magnetic_atom": -12.2}, {"order": "no moments", "energy_meV_per_magnetic_atom": 0}]}, "ground_state": {"method": "r²SCAN", "program": "dft", "energy_above_hull_meV_per_atom": 1}, "notes_on_the_results": {"notes": ["By their coarse meshes of k-points, the list's energies can be several meV off.", "An estimate puts this formula's other structure higher. It rests on a stored DFT result in the DFT code's r²SCAN.", "Spins are opposed in all of the V2–V2 pairs at 2.98 Å and in none at 4.22 Å. The spins form alternating (110) layers, 2.1 Å apart.", "This is the lowest state found from nine collinear starts. The list's distances and energies, per magnetic atom, are from rougher runs with fewer k-points, on the structure relaxed from parallel spins. With the two compared states relaxed and with the full k-points, this state lies 12.5 meV per magnetic atom below the state without moments. The atoms that count as magnetic here are half of the V."]}}